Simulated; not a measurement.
{"series": "Reactions with HN(CH3)2 in the gas: protolysis, by its H–N(CH3)2, at a precursor's Cl", "what_changes": "the precursor, which may be a fragment of one or the product of its earlier exchanges, and may never have been made", "about": "These values are gathered from the members' own records, and the series may have further members that aren't given here. A pair of members is compared in the methods that have both. The methods disagree on it if two put it in opposite orders, each by more than any stated margin, and it's otherwise too close to tell if one is within that margin. Signs are counted likewise. A percentage is null where the mean size is within the margin. Agreement between methods doesn't show that they're right.", "quantities": [{"quantity": "the reaction's enthalpy at 298 K, in kJ/mol", "methods_and_checks": ["Single points in def2-TZVPD in PySCF, on ωB97X-D3(BJ) structures (or in a few cases ωB97X-V's) that the learned potential OrbMol-v2 proposed, with harmonic thermal terms. Each is one reaction of free molecules in the gas, which was listed by rule, and the pair may react faster in another way. Against measurements on small molecules, ωB97M-V missed three of our five marks. Its reaction enthalpies are off by 7 kJ/mol on average (8%) in 27 cases with no transition metal, which passed, and by 20 (24%) in 14 with one, which missed. Its 16 rates of abstraction are off threefold on average, which passed. Its 12 other rates are off twentyfold, and their changes between like cases by 106%, which missed. The worst are its only two of transition metals: Ti(NMe2)4 with NH3 is ten million times too slow, for no known reason, and Fe(CO)4 with H2, which changes spin, 20,000 times too fast. Its 20 activation energies are off by 7 kJ/mol (42%), which missed. In that order CCSD(T), which lacks that Ti case, is off by 6%, 16%, elevenfold, eightfold and 21%. Four more cases have no calculated rate. Nearly all the rates are of silanes and germanes, and none is of Mo, W, Ru, Rh or Ir, nor of an exchange between centres, a silylation, an addition to an oxo or a transfer of O."], "members": [{"member": "Al(CH3)2Cl + HN(CH3)2 → Al(N(CH3)2)(CH3)2 + HCl", "note": "Its own record has doubts.", "ωB97M-V": 73.6, "PW6B95-D3(BJ)": 75.4, "PBE0-D3(BJ)": 76.1, "r²SCAN-D4": 74.8}, {"member": "AlCl3 + HN(CH3)2 → Al(N(CH3)2)Cl2 + HCl", "note": "Its own record has doubts.", "ωB97M-V": 50.3, "PW6B95-D3(BJ)": 51.6, "PBE0-D3(BJ)": 51.9, "r²SCAN-D4": 52.2}, {"member": "BCl3 + HN(CH3)2 → BCl2N(CH3)2 + HCl", "note": "Its own record has doubts.", "ωB97M-V": -68.0, "PW6B95-D3(BJ)": -66.7, "PBE0-D3(BJ)": -65.6, "r²SCAN-D4": -63.6}, {"member": "Co(tmeda)Cl2 + HN(CH3)2 → Co(N(CH3)2)(tmeda)Cl + HCl (tmeda is tetramethylethylenediamine, C6H16N2) (Co(tmeda)Cl2 as a quartet) (Co(N(CH3)2)(tmeda)Cl as a quartet)", "ωB97M-V": 133.6, "PW6B95-D3(BJ)": 131.9, "PBE0-D3(BJ)": 132.6, "r²SCAN-D4": 118.7}, {"member": "CoCl2 + HN(CH3)2 → Co(N(CH3)2)Cl + HCl (CoCl2 as a quartet) (Co(N(CH3)2)Cl as a quartet)", "note": "Its own record has doubts.", "ωB97M-V": 87.2, "PW6B95-D3(BJ)": 78.2, "PBE0-D3(BJ)": 74.6, "r²SCAN-D4": 65.3}, {"member": "CrO2Cl2 + HN(CH3)2 → CrO2(N(CH3)2)Cl + HCl", "ωB97M-V": -26.6, "PW6B95-D3(BJ)": -25.1, "PBE0-D3(BJ)": -27.1, "r²SCAN-D4": -27.0}, {"member": "CuCl + HN(CH3)2 → Cu(N(CH3)2) + HCl", "note": "Its own record has doubts.", "ωB97M-V": 152.0, "PW6B95-D3(BJ)": 148.2, "PBE0-D3(BJ)": 146.1, "r²SCAN-D4": 128.5}, {"member": "GeCl4 + HN(CH3)2 → GeCl3N(CH3)2 + HCl", "ωB97M-V": 28.1, "PW6B95-D3(BJ)": 32.8, "PBE0-D3(BJ)": 31.1, "r²SCAN-D4": 30.8}, {"member": "HfCl4 + HN(CH3)2 → Hf(N(CH3)2)Cl3 + HCl", "ωB97M-V": 62.4, "PW6B95-D3(BJ)": 64.1, "PBE0-D3(BJ)": 63.0, "r²SCAN-D4": 64.2}, {"member": "InCl3 + HN(CH3)2 → In(N(CH3)2)Cl2 + HCl", "note": "Its own record has doubts.", "ωB97M-V": 86.6, "PW6B95-D3(BJ)": 89.9, "PBE0-D3(BJ)": 88.2, "r²SCAN-D4": 87.2}, {"member": "IrCl(CO)3 + HN(CH3)2 → Ir(N(CH3)2)(CO)3 + HCl", "ωB97M-V": 101.1, "PW6B95-D3(BJ)": 95.1, "PBE0-D3(BJ)": 88.7, "r²SCAN-D4": 75.4}, {"member": "IrCl3 + HN(CH3)2 → Ir(N(CH3)2)Cl2 + HCl (IrCl3 as a triplet)", "note": "Its own record has doubts.", "ωB97M-V": -64.6, "PW6B95-D3(BJ)": -61.9, "PBE0-D3(BJ)": -63.1, "r²SCAN-D4": -61.1}, {"member": "MoCl4 + HN(CH3)2 → Mo(N(CH3)2)Cl3 + HCl (MoCl4 as a triplet) (Mo(N(CH3)2)Cl3 as a triplet)", "ωB97M-V": 7.5, "PW6B95-D3(BJ)": 14.5, "PBE0-D3(BJ)": 10.5, "r²SCAN-D4": 13.2}, {"member": "MoCl5 + HN(CH3)2 → Mo(N(CH3)2)Cl4 + HCl", "ωB97M-V": -43.7, "PW6B95-D3(BJ)": -37.3, "PBE0-D3(BJ)": -38.4, "r²SCAN-D4": -37.5}, {"member": "MoO2Cl2 + HN(CH3)2 → MoO2(N(CH3)2)Cl + HCl", "ωB97M-V": 8.5, "PW6B95-D3(BJ)": 10.4, "PBE0-D3(BJ)": 8.3, "r²SCAN-D4": 9.7}, {"member": "MoOCl3 + HN(CH3)2 → MoO(N(CH3)2)Cl2 + HCl", "note": "Its own record has doubts.", "ωB97M-V": -5.5, "PW6B95-D3(BJ)": -1.7, "PBE0-D3(BJ)": -4.7, "r²SCAN-D4": -3.0}, {"member": "MoOCl4 + HN(CH3)2 → MoO(N(CH3)2)Cl3 + HCl", "ωB97M-V": -49.3, "PW6B95-D3(BJ)": -39.0, "PBE0-D3(BJ)": -41.9, "r²SCAN-D4": -36.6}, {"member": "NbCl5 + HN(CH3)2 → Nb(N(CH3)2)Cl4 + HCl", "ωB97M-V": -10.4, "PW6B95-D3(BJ)": -3.0, "PBE0-D3(BJ)": -4.1, "r²SCAN-D4": -0.4}, {"member": "Ni(tmeda)Cl2 + HN(CH3)2 → Ni(N(CH3)2)(tmeda)Cl + HCl (tmeda is tetramethylethylenediamine, C6H16N2) (Ni(tmeda)Cl2 as a triplet) (Ni(N(CH3)2)(tmeda)Cl as a triplet)", "ωB97M-V": 149.3, "PW6B95-D3(BJ)": 149.0, "PBE0-D3(BJ)": 148.3, "r²SCAN-D4": 138.5}, {"member": "NiCl2 + HN(CH3)2 → Ni(N(CH3)2)Cl + HCl (NiCl2 as a triplet) (Ni(N(CH3)2)Cl as a triplet)", "note": "Its own record has doubts.", "ωB97M-V": 60.0, "PW6B95-D3(BJ)": 54.9, "PBE0-D3(BJ)": 51.9, "r²SCAN-D4": 48.6}, {"member": "PtCl2(CO)2 + HN(CH3)2 → Pt(N(CH3)2)Cl(CO)2 + HCl", "ωB97M-V": 81.2, "PW6B95-D3(BJ)": 84.3, "PBE0-D3(BJ)": 83.3, "r²SCAN-D4": 79.2}, {"member": "ReCl5 + HN(CH3)2 → Re(N(CH3)2)Cl4 + HCl (ReCl5 as a triplet) (Re(N(CH3)2)Cl4 as a triplet)", "note": "Its own record has doubts.", "ωB97M-V": -64.4, "PW6B95-D3(BJ)": -56.6, "PBE0-D3(BJ)": -58.8, "r²SCAN-D4": -57.3}, {"member": "RhCl(CO)2 + HN(CH3)2 → Rh(N(CH3)2)(CO)2 + HCl", "note": "Its own record has doubts.", "ωB97M-V": 73.8, "PW6B95-D3(BJ)": 67.5, "PBE0-D3(BJ)": 63.5, "r²SCAN-D4": 49.1}, {"member": "RhCl(PF3)2 + HN(CH3)2 → Rh(N(CH3)2)(PF3)2 + HCl", "note": "Its own record has doubts.", "ωB97M-V": 73.7, "PW6B95-D3(BJ)": 66.8, "PBE0-D3(BJ)": 62.9, "r²SCAN-D4": 51.2}, {"member": "RhCl3 + HN(CH3)2 → Rh(N(CH3)2)Cl2 + HCl (Rh(N(CH3)2)Cl2 as a triplet)", "note": "Its own record has doubts.", "ωB97M-V": -45.6, "PW6B95-D3(BJ)": -44.8, "PBE0-D3(BJ)": -54.1, "r²SCAN-D4": -63.5}, {"member": "RuCl4 + HN(CH3)2 → Ru(N(CH3)2)Cl3 + HCl", "note": "Its own record has doubts.", "ωB97M-V": -45.3, "PW6B95-D3(BJ)": -37.4, "PBE0-D3(BJ)": -42.4, "r²SCAN-D4": -38.7}, {"member": "ScCl3 + HN(CH3)2 → Sc(N(CH3)2)Cl2 + HCl", "note": "Its own record has doubts.", "ωB97M-V": 78.8, "PW6B95-D3(BJ)": 79.4, "PBE0-D3(BJ)": 77.9, "r²SCAN-D4": 78.3}, {"member": "SiCl4 + HN(CH3)2 → SiCl3N(CH3)2 + HCl", "ωB97M-V": 7.8, "PW6B95-D3(BJ)": 10.8, "PBE0-D3(BJ)": 10.7, "r²SCAN-D4": 12.1}, {"member": "SiH2Cl2 + HN(CH3)2 → SiH2ClN(CH3)2 + HCl", "ωB97M-V": 19.7, "PW6B95-D3(BJ)": 22.5, "PBE0-D3(BJ)": 22.2, "r²SCAN-D4": 22.7}, {"member": "SiHCl3 + HN(CH3)2 → SiHCl2N(CH3)2 + HCl", "ωB97M-V": 13.9, "PW6B95-D3(BJ)": 16.7, "PBE0-D3(BJ)": 16.5, "r²SCAN-D4": 17.6}, {"member": "SnCl2 + HN(CH3)2 → Sn(N(CH3)2)Cl + HCl", "ωB97M-V": 72.6, "PW6B95-D3(BJ)": 75.5, "PBE0-D3(BJ)": 72.9, "r²SCAN-D4": 68.9}, {"member": "SnCl4 + HN(CH3)2 → Sn(N(CH3)2)Cl3 + HCl", "ωB97M-V": 61.2, "PW6B95-D3(BJ)": 65.2, "PBE0-D3(BJ)": 63.1, "r²SCAN-D4": 62.6}, {"member": "TaCl5 + HN(CH3)2 → Ta(N(CH3)2)Cl4 + HCl", "note": "Its own record has doubts.", "ωB97M-V": 1.6, "PW6B95-D3(BJ)": 7.0, "PBE0-D3(BJ)": 6.4, "r²SCAN-D4": 8.7}, {"member": "Ti(CH3)Cl3 + HN(CH3)2 → Ti(N(CH3)2)(CH3)Cl2 + HCl", "ωB97M-V": 46.5, "PW6B95-D3(BJ)": 49.4, "PBE0-D3(BJ)": 47.6, "r²SCAN-D4": 49.6}, {"member": "TiCl4 + HN(CH3)2 → Ti(N(CH3)2)Cl3 + HCl", "ωB97M-V": 24.0, "PW6B95-D3(BJ)": 28.7, "PBE0-D3(BJ)": 27.4, "r²SCAN-D4": 31.0}, {"member": "VCl4 + HN(CH3)2 → V(N(CH3)2)Cl3 + HCl", "ωB97M-V": -18.5, "PW6B95-D3(BJ)": -13.3, "PBE0-D3(BJ)": -16.1, "r²SCAN-D4": -12.8}, {"member": "VOCl3 + HN(CH3)2 → VO(N(CH3)2)Cl2 + HCl", "ωB97M-V": -23.2, "PW6B95-D3(BJ)": -18.0, "PBE0-D3(BJ)": -19.5, "r²SCAN-D4": -17.5}, {"member": "WCl5 + HN(CH3)2 → W(N(CH3)2)Cl4 + HCl", "note": "Its own record has doubts.", "ωB97M-V": -31.4, "PW6B95-D3(BJ)": -26.7, "PBE0-D3(BJ)": -28.2, "r²SCAN-D4": -28.3}, {"member": "WCl6 + HN(CH3)2 → W(N(CH3)2)Cl5 + HCl", "ωB97M-V": -43.2, "PW6B95-D3(BJ)": -35.6, "PBE0-D3(BJ)": -33.7, "r²SCAN-D4": -31.5}, {"member": "WO2Cl2 + HN(CH3)2 → WO2(N(CH3)2)Cl + HCl", "ωB97M-V": 7.0, "PW6B95-D3(BJ)": 9.6, "PBE0-D3(BJ)": 8.0, "r²SCAN-D4": 10.2}, {"member": "WOCl4 + HN(CH3)2 → WO(N(CH3)2)Cl3 + HCl", "ωB97M-V": -29.6, "PW6B95-D3(BJ)": -22.8, "PBE0-D3(BJ)": -25.2, "r²SCAN-D4": -22.1}, {"member": "YCl3 + HN(CH3)2 → Y(N(CH3)2)Cl2 + HCl", "note": "Its own record has doubts.", "ωB97M-V": 107.6, "PW6B95-D3(BJ)": 106.3, "PBE0-D3(BJ)": 104.5, "r²SCAN-D4": 105.6}, {"member": "ZnCl2 + HN(CH3)2 → Zn(N(CH3)2)Cl + HCl", "ωB97M-V": 114.0, "PW6B95-D3(BJ)": 116.3, "PBE0-D3(BJ)": 114.3, "r²SCAN-D4": 111.0}, {"member": "ZrCl4 + HN(CH3)2 → Zr(N(CH3)2)Cl3 + HCl", "ωB97M-V": 56.8, "PW6B95-D3(BJ)": 59.2, "PBE0-D3(BJ)": 58.0, "r²SCAN-D4": 59.8}], "agreement": {"margin": 4.0, "all methods": {"on_each_member's_sign": {"agree": 41, "disagree": 0, "too_close_to_tell": 3}, "on_each_pair's_order": {"agree": 871, "disagree": 11, "too_close_to_tell": 64}}, "PW6B95-D3(BJ) against ωB97M-V": {"on_each_member's_sign": {"agree": 41, "disagree": 0, "too_close_to_tell": 3}, "on_each_pair's_order": {"agree": 893, "disagree": 1, "too_close_to_tell": 52}, "mean_difference": 2.28, "mean_absolute_difference_as_percent_of_the_mean_size": 7.5, "mean_absolute_difference_in_changes_between_members_as_percent_of_their_mean_size": 6.6}, "PBE0-D3(BJ) against ωB97M-V": {"on_each_member's_sign": {"agree": 43, "disagree": 0, "too_close_to_tell": 1}, "on_each_pair's_order": {"agree": 894, "disagree": 1, "too_close_to_tell": 51}, "mean_difference": 0.375, "mean_absolute_difference_as_percent_of_the_mean_size": 6.9, "mean_absolute_difference_in_changes_between_members_as_percent_of_their_mean_size": 7.6}, "r²SCAN-D4 against ωB97M-V": {"on_each_member's_sign": {"agree": 41, "disagree": 0, "too_close_to_tell": 3}, "on_each_pair's_order": {"agree": 875, "disagree": 11, "too_close_to_tell": 60}, "mean_difference": -1.07, "mean_absolute_difference_as_percent_of_the_mean_size": 13.4, "mean_absolute_difference_in_changes_between_members_as_percent_of_their_mean_size": 15.0}}}, {"quantity": "the enthalpy of the fastest path's highest saddle over the free reactants at 298 K, in kJ/mol", "methods_and_checks": ["Single points in def2-TZVPD in PySCF, on ωB97X-D3(BJ) structures (or in a few cases ωB97X-V's) that the learned potential OrbMol-v2 proposed, with harmonic thermal terms. Each is one reaction of free molecules in the gas, which was listed by rule, and the pair may react faster in another way. Against measurements on small molecules, ωB97M-V missed three of our five marks. Its reaction enthalpies are off by 7 kJ/mol on average (8%) in 27 cases with no transition metal, which passed, and by 20 (24%) in 14 with one, which missed. Its 16 rates of abstraction are off threefold on average, which passed. Its 12 other rates are off twentyfold, and their changes between like cases by 106%, which missed. The worst are its only two of transition metals: Ti(NMe2)4 with NH3 is ten million times too slow, for no known reason, and Fe(CO)4 with H2, which changes spin, 20,000 times too fast. Its 20 activation energies are off by 7 kJ/mol (42%), which missed. In that order CCSD(T), which lacks that Ti case, is off by 6%, 16%, elevenfold, eightfold and 21%. Four more cases have no calculated rate. Nearly all the rates are of silanes and germanes, and none is of Mo, W, Ru, Rh or Ir, nor of an exchange between centres, a silylation, an addition to an oxo or a transfer of O."], "members": [{"member": "BCl3 + HN(CH3)2 → BCl2N(CH3)2 + HCl", "note": "Its own record has doubts.", "ωB97M-V": -9.3, "PW6B95-D3(BJ)": -2.4, "PBE0-D3(BJ)": -15.6, "r²SCAN-D4": -18.0}, {"member": "CrO2Cl2 + HN(CH3)2 → CrO2(N(CH3)2)Cl + HCl", "ωB97M-V": 29.4, "PW6B95-D3(BJ)": 33.9, "PBE0-D3(BJ)": 19.2, "r²SCAN-D4": 12.5}, {"member": "GeCl4 + HN(CH3)2 → GeCl3N(CH3)2 + HCl", "ωB97M-V": 22.6, "PW6B95-D3(BJ)": 30.0, "PBE0-D3(BJ)": 17.4, "r²SCAN-D4": 15.2}, {"member": "HfCl4 + HN(CH3)2 → Hf(N(CH3)2)Cl3 + HCl", "ωB97M-V": 54.9, "PW6B95-D3(BJ)": 57.0, "PBE0-D3(BJ)": 51.7, "r²SCAN-D4": 52.3}, {"member": "IrCl3 + HN(CH3)2 → Ir(N(CH3)2)Cl2 + HCl (IrCl3 as a triplet)", "note": "Its own record has doubts.", "ωB97M-V": -29.4, "PW6B95-D3(BJ)": -22.6, "PBE0-D3(BJ)": -32.8, "r²SCAN-D4": -38.4}, {"member": "MoCl4 + HN(CH3)2 → Mo(N(CH3)2)Cl3 + HCl (MoCl4 as a triplet) (Mo(N(CH3)2)Cl3 as a triplet)", "ωB97M-V": 27.0, "PW6B95-D3(BJ)": 32.6, "PBE0-D3(BJ)": 24.6, "r²SCAN-D4": 24.8}, {"member": "MoCl5 + HN(CH3)2 → Mo(N(CH3)2)Cl4 + HCl", "ωB97M-V": 15.7, "PW6B95-D3(BJ)": 16.1, "PBE0-D3(BJ)": 8.8, "r²SCAN-D4": 4.6}, {"member": "MoO2Cl2 + HN(CH3)2 → MoO2(N(CH3)2)Cl + HCl", "ωB97M-V": 38.3, "PW6B95-D3(BJ)": 42.2, "PBE0-D3(BJ)": 27.8, "r²SCAN-D4": 24.6}, {"member": "MoOCl3 + HN(CH3)2 → MoO(N(CH3)2)Cl2 + HCl", "note": "Its own record has doubts.", "ωB97M-V": 11.8, "PW6B95-D3(BJ)": 15.6, "PBE0-D3(BJ)": 6.3, "r²SCAN-D4": 4.5}, {"member": "MoOCl4 + HN(CH3)2 → MoO(N(CH3)2)Cl3 + HCl", "ωB97M-V": 23.4, "PW6B95-D3(BJ)": 24.2, "PBE0-D3(BJ)": 16.5, "r²SCAN-D4": 11.8}, {"member": "NbCl5 + HN(CH3)2 → Nb(N(CH3)2)Cl4 + HCl", "ωB97M-V": 31.8, "PW6B95-D3(BJ)": 33.8, "PBE0-D3(BJ)": 28.5, "r²SCAN-D4": 25.6}, {"member": "NiCl2 + HN(CH3)2 → Ni(N(CH3)2)Cl + HCl (NiCl2 as a triplet) (Ni(N(CH3)2)Cl as a triplet)", "note": "Its own record has doubts.", "ωB97M-V": 51.1, "PW6B95-D3(BJ)": 45.8, "PBE0-D3(BJ)": 37.2, "r²SCAN-D4": 28.8}, {"member": "ReCl5 + HN(CH3)2 → Re(N(CH3)2)Cl4 + HCl (ReCl5 as a triplet) (Re(N(CH3)2)Cl4 as a triplet)", "note": "Its own record has doubts.", "ωB97M-V": 8.3, "PW6B95-D3(BJ)": 13.3, "PBE0-D3(BJ)": 4.4, "r²SCAN-D4": -5.2}, {"member": "RhCl3 + HN(CH3)2 → Rh(N(CH3)2)Cl2 + HCl (Rh(N(CH3)2)Cl2 as a triplet)", "note": "Its own record has doubts.", "ωB97M-V": -51.3, "PW6B95-D3(BJ)": -43.9, "PBE0-D3(BJ)": -48.3, "r²SCAN-D4": -54.6}, {"member": "RuCl4 + HN(CH3)2 → Ru(N(CH3)2)Cl3 + HCl", "note": "Its own record has doubts.", "ωB97M-V": 8.5, "PW6B95-D3(BJ)": 13.7, "PBE0-D3(BJ)": 6.7, "r²SCAN-D4": 3.5}, {"member": "SiCl4 + HN(CH3)2 → SiCl3N(CH3)2 + HCl", "ωB97M-V": 30.5, "PW6B95-D3(BJ)": 36.2, "PBE0-D3(BJ)": 26.7, "r²SCAN-D4": 27.9}, {"member": "SiH2Cl2 + HN(CH3)2 → SiH2ClN(CH3)2 + HCl", "ωB97M-V": 2.3, "PW6B95-D3(BJ)": 8.9, "PBE0-D3(BJ)": -6.2, "r²SCAN-D4": -9.1}, {"member": "SiHCl3 + HN(CH3)2 → SiHCl2N(CH3)2 + HCl", "ωB97M-V": 13.4, "PW6B95-D3(BJ)": 19.9, "PBE0-D3(BJ)": 7.7, "r²SCAN-D4": 6.9}, {"member": "SnCl4 + HN(CH3)2 → Sn(N(CH3)2)Cl3 + HCl", "ωB97M-V": 35.2, "PW6B95-D3(BJ)": 40.7, "PBE0-D3(BJ)": 26.4, "r²SCAN-D4": 22.8}, {"member": "TaCl5 + HN(CH3)2 → Ta(N(CH3)2)Cl4 + HCl", "note": "Its own record has doubts.", "ωB97M-V": 32.5, "PW6B95-D3(BJ)": 35.0, "PBE0-D3(BJ)": 30.9, "r²SCAN-D4": 28.4}, {"member": "Ti(CH3)Cl3 + HN(CH3)2 → Ti(N(CH3)2)(CH3)Cl2 + HCl", "ωB97M-V": 53.7, "PW6B95-D3(BJ)": 55.0, "PBE0-D3(BJ)": 40.5, "r²SCAN-D4": 37.7}, {"member": "TiCl4 + HN(CH3)2 → Ti(N(CH3)2)Cl3 + HCl", "ωB97M-V": 46.2, "PW6B95-D3(BJ)": 48.1, "PBE0-D3(BJ)": 35.2, "r²SCAN-D4": 33.3}, {"member": "VCl4 + HN(CH3)2 → V(N(CH3)2)Cl3 + HCl", "ωB97M-V": 22.7, "PW6B95-D3(BJ)": 25.4, "PBE0-D3(BJ)": 11.9, "r²SCAN-D4": 7.9}, {"member": "VOCl3 + HN(CH3)2 → VO(N(CH3)2)Cl2 + HCl", "ωB97M-V": 36.0, "PW6B95-D3(BJ)": 38.7, "PBE0-D3(BJ)": 24.7, "r²SCAN-D4": 19.2}, {"member": "WCl5 + HN(CH3)2 → W(N(CH3)2)Cl4 + HCl", "note": "Its own record has doubts.", "ωB97M-V": 13.1, "PW6B95-D3(BJ)": 15.1, "PBE0-D3(BJ)": 8.9, "r²SCAN-D4": 6.0}, {"member": "WCl6 + HN(CH3)2 → W(N(CH3)2)Cl5 + HCl", "ωB97M-V": 65.2, "PW6B95-D3(BJ)": 71.3, "PBE0-D3(BJ)": 65.1, "r²SCAN-D4": 65.8}, {"member": "WO2Cl2 + HN(CH3)2 → WO2(N(CH3)2)Cl + HCl", "ωB97M-V": 36.9, "PW6B95-D3(BJ)": 40.4, "PBE0-D3(BJ)": 27.5, "r²SCAN-D4": 24.4}, {"member": "WOCl4 + HN(CH3)2 → WO(N(CH3)2)Cl3 + HCl", "ωB97M-V": 24.1, "PW6B95-D3(BJ)": 26.2, "PBE0-D3(BJ)": 19.7, "r²SCAN-D4": 15.9}, {"member": "ZrCl4 + HN(CH3)2 → Zr(N(CH3)2)Cl3 + HCl", "ωB97M-V": 53.6, "PW6B95-D3(BJ)": 55.7, "PBE0-D3(BJ)": 49.9, "r²SCAN-D4": 50.4}], "agreement": {"margin": 4.0, "all methods": {"on_each_member's_sign": {"agree": 25, "disagree": 2, "too_close_to_tell": 2}, "on_each_pair's_order": {"agree": 327, "disagree": 6, "too_close_to_tell": 73}}, "PW6B95-D3(BJ) against ωB97M-V": {"on_each_member's_sign": {"agree": 27, "disagree": 0, "too_close_to_tell": 2}, "on_each_pair's_order": {"agree": 354, "disagree": 0, "too_close_to_tell": 52}, "mean_difference": 3.71, "mean_absolute_difference_as_percent_of_the_mean_size": 13.5, "mean_absolute_difference_in_changes_between_members_as_percent_of_their_mean_size": 11.0}, "PBE0-D3(BJ) against ωB97M-V": {"on_each_member's_sign": {"agree": 28, "disagree": 0, "too_close_to_tell": 1}, "on_each_pair's_order": {"agree": 342, "disagree": 0, "too_close_to_tell": 64}, "mean_difference": -6.1, "mean_absolute_difference_as_percent_of_the_mean_size": 20.8, "mean_absolute_difference_in_changes_between_members_as_percent_of_their_mean_size": 17.2}, "r²SCAN-D4 against ωB97M-V": {"on_each_member's_sign": {"agree": 26, "disagree": 1, "too_close_to_tell": 2}, "on_each_pair's_order": {"agree": 333, "disagree": 5, "too_close_to_tell": 68}, "mean_difference": -9.27, "mean_absolute_difference_as_percent_of_the_mean_size": 30.7, "mean_absolute_difference_in_changes_between_members_as_percent_of_their_mean_size": 23.1}}}]}